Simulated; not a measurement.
{"reaction": "Ru(Me-amd)2(CO)2 + CH3CH(CH3)OH → Ru(CH3CH(CH3)O)(Me-amd)(CO)2 + HMe-amd", "what": "Protolysis in the gas: the CH3CH(CH3)O of CH3CH(CH3)OH takes the place of Me-amd on Ru, and that leaves with its H.", "abbreviations": {"HMe-amd": "N,N'-dimethylacetamidine, C4H10N2", "Me-amd": "N,N'-dimethylacetamidinate, C4H9N2", "CH3CH(CH3)O": "isopropoxide"}, "about": "One reaction of two uncharged molecules in the gas. The first is a precursor for atomic layer or chemical vapour deposition, a fragment of one or the product of its earlier exchanges, and the other a co-reactant, etchant, by-product or radical that it may meet. Such reactions run where doses overlap, and are only analogues of those on a surface. The reaction was listed by rule, so the same pair may react faster in another way, and its molecules may never have been made. Each is taken as a monomer, though some, such as BH3 and many of Al's, dimerise. Formulas show which atoms are joined, and no multiple bonds.", "method": {"program": "PySCF 2.15.1, in Gaussian basis sets with density fitting. Elements beyond Kr have scalar-relativistic core potentials, and lighter ones no relativity.", "search": "The learned potential OrbMol-v2 searched each molecule's shapes, conformers and spins. It sought the path from random guesses with the bonds half made, and by drawing the free molecules together, and followed each saddle down on both sides. Isomers of one complex are taken to interconvert freely.", "structures": "The lowest few forms of each molecule and the lowest path's saddles were relaxed in ωB97X-D3(BJ), in def2-TZVP with def2-SVP on C and H. So were that path's intermediates, and the reactants' complex and the deepest one where the potential binds them by over 34 kJ/mol, in one whole spin. That functional also gave the harmonic vibrations (by finite differences), the dipoles, the Mayer bond orders and the Hirshfeld charges, whose free atoms are spherical, spin-restricted Hartree–Fock ones. A structure that is marked as repeated is ωB97X-V's instead, as are its vibrations.", "energies": "Single points on those structures in def2-TZVPD, with no counterpoise correction. ωB97M-V is the main method, and each molecule has the spin that is lowest in it. Open shells are unrestricted, and so is a singlet saddle, pair's complex or molecule with a partly filled d shell, where ωB97X-D3(BJ) finds that lower. Those states were tested for stability only in that functional, from which the others start. The d⁰ molecules of Cr, Ru and Os were tested too, unless a doubt says otherwise, but are taken as open shells only where all four functionals prefer that by 8 kJ/mol or more, since exact exchange favours it. Other singlet molecules are restricted and untested. r²SCAN has no exact exchange, and usually puts barriers too low. Spin–orbit coupling is left out, but for the levels of free O, OH and halogen atoms, which are from separate first-order PBE0 runs in our DFT code.", "thermal_terms": "Ideal gases at 1 bar, of rigid rotors with unscaled harmonic vibrations, each in one conformer. The entropy of modes under about 100 cm⁻¹ is damped by Grimme's formula. All the methods share these terms.", "rates": "Transition-state theory from the free reactants over each saddle, with Eckart's tunnelling. That is in series with their meeting, as hard spheres 5 Å across, and with the products' parting, by detailed balance with such a meeting (or for a single product, with its falling apart at kT/h). They're forward rates, in the limit of high pressure, with any complex in a steady state. An error of 10 kJ/mol changes one eightfold at 300 °C. The shared entropies' error can be tenfold too, and isn't in the spread."}, "known_errors": ["Against measurements on small molecules, ωB97M-V missed three of our five marks. Its reaction enthalpies are off by 7 kJ/mol on average (8%) in 27 cases with no transition metal, which passed, and by 20 (24%) in 14 with one, which missed. Its 16 rates of abstraction are off threefold on average, which passed. Its 12 other rates are off twentyfold, and their changes between like cases by 106%, which missed. The worst are its only two of transition metals: Ti(NMe2)4 with NH3 is ten million times too slow, for no known reason, and Fe(CO)4 with H2, which changes spin, 20,000 times too fast. Its 20 activation energies are off by 7 kJ/mol (42%), which missed. In that order CCSD(T), which lacks that Ti case, is off by 6%, 16%, elevenfold, eightfold and 21%. Four more cases have no calculated rate. Nearly all the rates are of silanes and germanes, and none is of Mo, W, Ru, Rh or Ir, nor of an exchange between centres, a silylation, an addition to an oxo or a transfer of O.", "In 47 random cases with a rate, most of them small, a separate search from other random starts gave one over ten times higher in 1 (2%), by 300,000 times, and over ten times lower in 2.", "DFT refines only the potential's lowest saddle for a stage, unless that fails. "], "molecules": {"Ru(Me-amd)2(CO)2": {"spin": "singlet", "reacting_bonds": ["Ru–N 2.09 Å, order 0.52; summed over that group's 2 donor atoms, 1.02"], "charges_e": ["Ru +0.42"], "dipole_D": 4.55, "symmetry_number": 2}, "CH3CH(CH3)OH": {"spin": "singlet", "reacting_bonds": ["H–O 0.96 Å, order 0.98"], "dipole_D": 1.7, "symmetry_number": 1}, "Ru(CH3CH(CH3)O)(Me-amd)(CO)2": {"repeated": "So it was repeated in ωB97X-V, which gave any structure and vibrations here. ", "spin": "singlet", "reacting_bonds": ["Ru–O 1.93 Å, order 0.78"], "charges_e": ["Ru +0.47"], "dipole_D": 3.77, "symmetry_number": 1}, "HMe-amd": {"spin": "singlet", "reacting_bonds": ["H–N 1.00 Å, order 0.97"], "dipole_D": 2.53, "symmetry_number": 1}}, "reaction_enthalpy_at_298_K_kJ_mol": {"ωB97M-V": 113.0, "PW6B95-D3(BJ)": 107.9, "PBE0-D3(BJ)": 108.3, "r²SCAN-D4": 91.8, "range": "21.2 kJ/mol, 20% of their mean size", "signs": "agree"}, "of_which_zero_point_kJ_mol": -0.6, "reaction_entropy_at_298_K_J_mol_K": 11.7, "ωB97M-V_reaction_free_energy_at_1_bar_kJ_mol": {"100 °C": 108.0, "200 °C": 105.8, "300 °C": 103.4, "400 °C": 100.9}, "paths": [{"whole_spin": "singlet", "tries": 104, "path": "The lowest found. A lower one may exist.", "stages": [{"saddle_between": "the reactants' complex and the products' complex, by descents on the potential, whose saddle is like this one", "imaginary_mode_cm-1": "109i", "enthalpy_over_the_free_reactants_at_298_K_kJ_mol": {"ωB97M-V": 25.4, "PW6B95-D3(BJ)": 30.5, "PBE0-D3(BJ)": 26.0, "r²SCAN-D4": 14.9, "range": "15.6 kJ/mol, 64% of their mean size", "signs": "agree"}, "of_which_zero_point_kJ_mol": 7.3, "entropy_at_298_K_J_mol_K": -212.6, "parting": ["Ru–N 2.07 Å, order 0.50; summed over that group's 2 donor atoms, 0.72", "H–O 1.00 Å, order 0.89"], "forming": ["Ru–O 2.83 Å, order 0.13", "H–N 1.67 Å, order 0.07"], "charge_on_the_first_reactants_atoms_e": 0.06, "structure_Å": "Ru 0.00 0.00 0.00; C -1.73 2.54 2.71; H -1.82 3.41 2.04; H -2.76 2.18 2.91; H -1.33 2.92 3.67; N -0.89 1.54 2.09; C -0.68 0.40 2.70; C -1.18 0.15 4.11; H -0.77 0.91 4.80; H -0.92 -0.84 4.49; H -2.27 0.25 4.13; N -0.05 -0.54 2.00; C 0.36 -1.81 2.55; H -0.45 -2.57 2.53; H 1.19 -2.21 1.95; H 0.73 -1.74 3.59; C -3.27 0.14 0.44; H -3.54 1.15 0.78; H -4.13 -0.29 -0.11; H -3.10 -0.48 1.33; N -2.06 0.13 -0.36; C -1.87 0.87 -1.44; C -2.90 1.76 -2.07; H -2.75 2.79 -1.71; H -2.80 1.77 -3.17; H -3.92 1.44 -1.81; N -0.61 0.78 -1.84; C 0.00 1.65 -2.81; H -0.63 1.77 -3.71; H 0.21 2.65 -2.39; H 0.96 1.21 -3.13; C 1.87 0.18 -0.02; O 3.01 0.29 -0.07; C 0.12 -1.68 -0.63; O 0.18 -2.76 -1.02; C 2.48 3.82 -0.58; H 1.91 4.54 -1.20; H 3.42 4.30 -0.27; H 2.71 2.94 -1.19; C 1.65 3.43 0.64; H 2.24 2.72 1.25; C 1.30 4.63 1.51; H 0.70 4.32 2.38; H 0.71 5.36 0.93; H 2.21 5.13 1.88; O 0.47 2.79 0.17; H -0.01 2.39 0.95"}], "lowest_complexes_found": [{"what": "the products' complex", "enthalpy_over_the_free_reactants_at_298_K_kJ_mol": {"ωB97M-V": -57.3, "PW6B95-D3(BJ)": -47.2, "PBE0-D3(BJ)": -50.7, "r²SCAN-D4": -62.2, "range": "15.0 kJ/mol, 28% of their mean size", "signs": "agree"}, "entropy_at_298_K_J_mol_K": -219.0, "parting": ["Ru–N 2.15 Å, order 0.40; summed over that group's 2 donor atoms, 0.43", "H–O 1.57 Å, order 0.19"], "forming": ["Ru–O 2.09 Å, order 0.53", "H–N 1.05 Å, order 0.83"], "charge_on_the_first_reactants_atoms_e": 0.21}, {"what": "the reactants' complex", "enthalpy_over_the_free_reactants_at_298_K_kJ_mol": {"ωB97M-V": -32.6, "PW6B95-D3(BJ)": -29.2, "PBE0-D3(BJ)": -30.7, "r²SCAN-D4": -32.3, "range": "3.4 kJ/mol, 11% of their mean size", "signs": "agree"}, "entropy_at_298_K_J_mol_K": -186.8, "parting": ["Ru–N 2.09 Å, order 0.48; summed over that group's 2 donor atoms, 0.92", "H–O 0.97 Å, order 0.91"], "forming": ["Ru–O 4.16 Å, order 0.00", "H–N 2.14 Å, order 0.00"], "charge_on_the_first_reactants_atoms_e": 0.03}]}], "rates": {"°C": [100, 200, 300, 400], "log10_rate_constant_cm3_per_molecule_and_s": {"ωB97M-V": [-24.7, -21.2, -19.6, -19.0], "PW6B95-D3(BJ)": [-24.0, -21.0, -20.0, -19.4], "PBE0-D3(BJ)": [-24.0, -20.8, -19.6, -19.1], "r²SCAN-D4": [-21.7, -19.2, -18.5, -18.2], "range": [3.0, 2.0, 1.5, 1.2]}, "ωB97M-V_log10_chance_per_collision": [-15.2, -11.8, -10.2, -9.6], "ωB97M-V_limited_at_300_°C_by": "a saddle", "ωB97M-V_tunnelling_factor_at_the_highest_saddle": [1.0, 1.0, 1.0, 1.0]}, "run_times": ["search over shapes, conformers and spins, with the learned potential OrbMol-v2, 2 runs (31 to 35 atoms): 261 to 506 s each on 16 vCPUs (AMD EPYC).", "ωB97X-D3(BJ) relaxations and vibrations, and single points in four functionals, in PySCF (35 atoms): 7,007 s on 32 vCPUs (AMD EPYC).", "search over shapes, conformers and spins, with the learned potential OrbMol-v2, 2 runs (12 to 16 atoms): 19 to 56 s each on 4 vCPUs (AMD EPYC).", "ωB97X-D3(BJ) relaxations and vibrations, and single points in four functionals, in PySCF (12 atoms): 201 s on 4 vCPUs (AMD EPYC).", "ωB97X-D3(BJ) relaxations and vibrations, and single points in four functionals, in PySCF (31 atoms): 8,466 s on 16 vCPUs (AMD EPYC).", "ωB97X-D3(BJ) relaxations and vibrations, and single points in four functionals, in PySCF (16 atoms): 518 s on 8 vCPUs (Intel Xeon).", "search for a reaction's path, with the learned potential OrbMol-v2 (47 atoms): 3,746 s on 16 vCPUs (AMD EPYC).", "ωB97X-D3(BJ) saddle search and vibrations, and single points in four functionals, in PySCF (47 atoms): 13,918 s on 32 vCPUs (AMD EPYC).", "ωB97X-D3(BJ) relaxation of a complex, its vibrations, and single points in four functionals, in PySCF, 2 runs (47 atoms): 20,068 to 25,968 s each on 32 vCPUs (AMD EPYC).", "ωB97X-V relaxations and vibrations, and single points in four functionals, in PySCF (31 atoms): 11,673 s on 32 vCPUs (Intel Xeon)."]}